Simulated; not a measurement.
{"material": "Pm-3m TmTl(111) on R-3m YOF(0001)", "family": "metals on semiconductors and insulators", "design": {"substrate": "YOF", "film": "TmTl", "fit": 1}, "method": "One abrupt interface between two stoichiometric slabs in vacuum, at 0 K, with the film strained to the substrate. Indices are on the axes of each space group's standard setting. Each crystal was relaxed beforehand in r²SCAN+rVV10 in VASP. The learned potential PET-MAD ranked its faces and endings, and with D3 chose the arrangement, and but for magnetic metals and some other magnets set the film's thinning and inner displacements and each slab's far face, which DFT holds as they are. r²SCAN+rVV10 in our DFT code (PAW, 480 eV, dipole correction) relaxed up to 6 Å on each side of the interface, and the same atoms of each slab alone, for up to three pairs of endings. The values are those of the pair with the highest work of separation less the cost of its two cuts, which is the potential's less what the bare slabs gain in DFT. Band edges are those of the unstrained bulk crystals in HSE06, plus any spin–orbit shift from r²SCAN in VASP, lined up by the atoms' potentials in each slab's middle, and followed to the interface along any field there.", "check_against_measurements": {"summary": "The barriers were compared with published measurements on 249 pairs, whatever face was measured and with a pair's two barriers related by its measured gap, and were 0.45 eV off for electrons and 0.53 for holes (root mean square), with the largest misses on wide gaps. Their differences between two substrates under one metal beat predicting none, though for electrons only narrowly without the gaps of over 5 eV, but those between two metals on one substrate didn't: they were 0.44 eV off against 0.38, though 70% of those measured at 0.2 eV or more had the right sign. The works were compared with those of 62 pairs, mostly from liquid drops on ceramics or glass and then raised by 28% (the median by which the solid metals' calculated surface energies exceed their liquids' measured surface tensions), and were 0.76 J/m² too high on average, most of all on nitrides, SiC and diamond, and their differences were worse than predicting none (1.04 against 0.54 J/m²). The dipole is unchecked. Where two metals' barriers were calculated to differ by 0.65 eV or more, the measured difference was typically a third of that, so a ranking of metals is the calculation's, and may not hold in real contacts. The 25 electron barriers that were calculated at 0.6 eV or less, with 1.5 eV or more for holes, were 0.5 eV too low on average. About a fifth of the library was added after this comparison: most of its magnets, ordered alloys and semimetals, every crystal of over 24 atoms, and those with Pr, Nd or a noble gas. Eleven electron barriers with those metals, seven of them Cr's, were then 0.77 eV off, or 0.43 without Cr on BN, which was 2.2 eV too low. Three more were stopped unfinished.", "properties": {"electron barrier": {"bar": "missed, with an error in a change of substrate of 0.63 eV, against a bar of 0.40 and 1.31 for predicting no change", "least_change_taken_as_resolved": "0.65 eV"}, "hole barrier": {"bar": "missed, with an error in a change of substrate of 0.80 eV, against a bar of 0.40 and 1.71 for predicting no change", "least_change_taken_as_resolved": "0.8 eV"}}, "failed": {"a barrier's change between two metals on one substrate": "an error of 0.44 eV, against a bar of 0.40 and 0.38 for predicting no change", "work of separation": "an error in a change of 1.04 J/m², against a bar of 0.45 and 0.54 for predicting no change"}}, "known_limit": "Against measurements of liquid metals on crystals with a gap, this method's works of separation did worse than predicting no change. They are those of ideal, clean faces, and can be many times the measured ones, above all on diamond, SiC and nitrides. Where our DFT code holds a lanthanide's 4f shell in the core, it uses pslibrary's PAW files with an added f projector. That projector was set by agreement with VASP, so a repeat in VASP isn't wholly independent. Our DFT code often warns that a k-mesh, which is shifted off Γ, lacks the crystal's symmetry. For 107 bulk crystals with that warning, the HSE06 gaps were within 0.1 eV of VASP's. Its effect on the slabs is untested.", "warnings": ["The 4f electrons of Tm are held in the core, as for a trivalent atom, by pslibrary's PAW files with an added f projector that was set by agreement with VASP.", "Nothing tests how far the two crystals would react in time, or whether this interface could be grown. Other faces, endings or oxygen contents can give very different values."], "substrate": {"formula": "YOF", "space_group": "R-3m", "lattice_lengths_A": [3.786, 3.786, 18.832], "face": "(0001)", "cells_in_the_ending": 1, "outer_planes_before_relaxing": "F, Y at 1.0 Å, O at 1.6 Å", "on_the_relaxed_bare_face": "each element's outermost atom lies at a depth of 0.0 Å for F, 1.1 Å for Y and 1.6 Å for O", "hse06_gap_eV": 6.66, "r2scan_rvv10_gap_without_spin_orbit_coupling_eV": 5.47, "spin_orbit_coupling_included": true, "bare_ionisation_energy_eV": 7.53, "bare_electron_affinity_eV": 0.87}, "film": {"formula": "TmTl", "space_group": "Pm-3m", "lattice_lengths_A": [3.707, 3.707, 3.707], "face": "(111)", "cells_in_the_ending": 1, "outer_planes_before_relaxing": "Tm, Tl at 1.1 Å, Tm at 2.1 Å", "on_the_relaxed_bare_face": "each element's outermost atom lies at a depth of 0.0 Å for Tm and 0.6 Å for Tl", "note": "The lattice lengths are the unstrained crystal's, and the bare levels the strained film's.", "bare_work_function_eV": 2.83}, "fit": "4 cells of TmTl(111) on 7 of YOF(0001), with [01-1] along [41-50], in 86.9 Å² and 174 atoms; the film is strained by −4.5% and −4.5% in the plane and +7.8% along its normal", "values": {"electron_barrier_eV": 0.8, "hole_barrier_eV": 5.86, "work_of_separation_J_per_m2": 0.71, "shortest_distance_across_A": 2.25, "interface_dipole_eV": 1.16}, "standard_errors": {}, "definitions": {"electron_barrier_eV": "The substrate's conduction edge less the Fermi level.", "hole_barrier_eV": "The Fermi level less the substrate's valence edge.", "work_of_separation_J_per_m2": "The energy to part the interface into two relaxed slabs, with the film still strained.", "shortest_distance_across_A": "The shortest distance between an atom of the substrate and one of the film.", "interface_dipole_eV": "How far joining raises the film's levels against the substrate's, from where a common vacuum level puts them."}, "search": ["the learned potential PET-MAD, with D3's dispersion, relaxed 32 placings of 2 pairs of endings, and has a work of separation of 1.12 J/m² for this one", "YOF ends, before relaxing and in one cell of its face, in F, Y at 1.0 Å, O at 1.6 Å", "TmTl ends, before relaxing and in one cell of its face, in Tm, Tl at 1.1 Å, Tm at 2.1 Å", "the potential has no spin, and was given Y in place of Tm"], "other_endings": ["in the same DFT with TmTl ending in Tl, Tm at 1.1 Å, Tl at 2.1 Å, which ranks 0.12 J/m² behind: electron barrier 1.74 eV, hole barrier 4.92 eV, dipole +1.61 eV and work of separation 0.61 J/m², with a bare work function of 4.22 eV for TmTl and Tm–F nearest across (its joined cell's furthest atom, of F, moved 0.80 Å)"], "bonding": "shortest distance across 2.25 Å (Tm–F, the film's atom first); contacts within 1.17 times their covalent radii and 0.7 Å of both atoms' shortest: Tm–F 6.9 per nm² at 2.25–2.37 Å", "structure": {"cell_A": [[-1.893, 9.836, 0.0], [-7.572, -6.558, 0.0], [0.0, 0.0, 46.08]], "symbols": "F Y O O Y F F Y O O Y F F Y O O Y F F Y O O Y F F Y O O Y F F Y O O Y F F Y O O Y F F Y O O Y F F Y O O Y F F Y O O Y F F Y O O Y F F Y O O Y F F Y O O Y F F Y O O Y F F Y O O Y F F Y O O Y F F Y O O Y F F Y O O Y F F Y O O Y F F Y O O Y F F Y O O Y F Tl Tm Tl Tm Tl Tm Tl Tm Tl Tm Tl Tm Tl Tm Tl Tm Tl Tm Tl Tm Tl Tm Tl Tm Tl Tm Tl Tm Tl Tm Tl Tm Tl Tm Tl Tm Tl Tm Tl Tm Tl Tm Tl Tm Tl Tm Tl Tm", "substrate_atoms": 126, "positions_from_the_learned_potential_A": [[-3.78, -2.18, 6.56], [-5.68, -1.09, 7.62], [-5.68, -3.28, 8.19], [-5.68, -1.09, 9.87], [-7.57, 0.0, 10.44], [-3.79, -2.19, 11.5], [-3.79, -0.0, 12.85], [-3.79, -2.19, 13.9], [-5.68, -1.09, 14.45], [-3.79, -2.19, 16.17], [-5.68, -1.09, 16.73], [-5.68, -3.28, 17.77], [-5.7, -1.1, 19.19], [-7.57, 0.01, 20.13], [-3.81, -2.22, 20.72], [-3.79, 0.0, 22.3], [-3.79, -2.13, 22.93], [-5.21, -0.86, 24.33], [-5.68, 1.1, 6.56], [-7.57, 2.19, 7.62], [-7.57, 0.0, 8.19], [-7.57, 2.19, 9.87], [-0.0, 0.0, 10.44], [-5.68, 1.09, 11.5], [-5.68, 3.28, 12.85], [-5.68, 1.09, 13.9], [-7.57, 2.19, 14.45], [-5.68, 1.09, 16.17], [-7.57, 2.19, 16.73], [-7.57, 0.0, 17.77], [-7.59, 2.21, 19.19], [-9.46, 3.28, 20.15], [-5.7, 1.12, 20.72], [-5.67, 3.27, 22.6], [-5.63, 1.07, 22.93], [-7.78, 2.13, 24.42], [-1.89, 1.1, 6.56], [-3.79, 2.19, 7.62], [-3.78, 0.0, 8.19], [-3.79, 2.19, 9.87], [-5.68, 3.28, 10.44], [-1.89, 1.09, 11.5], [-1.89, 3.28, 12.85], [-1.89, 1.09, 13.9], [-3.79, 2.19, 14.45], [-1.89, 1.09, 16.17], [-3.79, 2.19, 16.73], [-3.79, 0.0, 17.77], [-3.78, 2.21, 19.19], [-5.69, 3.29, 20.15], [-1.86, 1.1, 20.72], [-1.91, 3.23, 22.52], [-1.94, 1.06, 22.92], [-3.8, 1.68, 24.32], [-3.78, 4.38, 6.56], [-5.68, 5.46, 7.62], [-5.68, 3.28, 8.19], [-5.68, 5.47, 9.87], [-5.68, -3.28, 10.44], [-3.79, 4.37, 11.5], [-3.79, 6.56, 12.85], [-3.79, 4.37, 13.9], [-5.68, 5.46, 14.45], [-3.79, 4.37, 16.17], [-5.68, 5.46, 16.73], [-5.68, 3.28, 17.77], [-5.69, 5.44, 19.19], [-5.68, -3.29, 20.15], [-3.79, 4.38, 20.78], [-3.82, 6.6, 22.52], [-3.74, 4.41, 22.98], [-5.51, 5.32, 24.42], [-7.57, 4.38, 6.56], [-7.57, -4.37, 7.62], [-9.46, 3.28, 8.19], [-7.57, -4.37, 9.87], [-1.89, 3.28, 10.44], [-7.57, 4.37, 11.5], [-5.68, -3.28, 12.85], [-7.57, 4.37, 13.9], [-7.57, -4.37, 14.45], [-7.57, 4.37, 16.17], [-7.57, -4.37, 16.73], [-9.47, 3.28, 17.77], [-7.55, -4.37, 19.19], [-1.89, 3.27, 20.13], [-7.57, 4.37, 20.84], [-5.67, -3.27, 22.61], [-7.57, 4.37, 23.04], [-7.54, -4.18, 24.41], [-7.57, -2.18, 6.56], [-1.89, 5.46, 7.62], [-1.89, 3.28, 8.19], [-1.89, 5.47, 9.87], [-3.79, 6.56, 10.44], [-7.57, -2.19, 11.5], [-7.57, -0.0, 12.85], [-7.57, -2.19, 13.9], [-1.89, 5.46, 14.45], [-7.57, -2.19, 16.17], [-1.89, 5.46, 16.73], [-1.89, 3.28, 17.77], [-1.89, 5.47, 19.2], [-3.8, 6.56, 20.13], [-7.58, -2.19, 20.79], [-7.52, 0.01, 22.53], [-7.63, -2.17, 22.98], [-1.9, 5.46, 24.01], [-1.89, 7.65, 6.56], [-1.89, -1.09, 7.62], [-3.78, 6.56, 8.19], [-1.89, -1.09, 9.87], [-3.79, 0.0, 10.44], [-1.89, 7.65, 11.5], [-1.89, 9.84, 12.85], [-1.89, 7.65, 13.9], [-1.89, -1.09, 14.45], [-1.89, 7.65, 16.17], [-1.89, -1.09, 16.73], [-3.79, 6.56, 17.77], [-1.88, -1.1, 19.2], [-3.79, 0.0, 20.09], [-1.89, 7.65, 20.79], [-0.01, 0.0, 22.6], [-1.88, 7.59, 22.98], [-2.31, -0.82, 24.31], [-4.73, -2.74, 39.52], [-3.79, 7.64, 38.49], [-4.73, 4.9, 37.45], [-4.73, -2.75, 36.04], [-3.78, 7.64, 34.87], [-4.73, 4.91, 33.65], [-4.73, -2.75, 32.49], [-3.72, 7.56, 31.23], [-4.76, 4.9, 29.97], [-4.62, -2.48, 28.8], [-3.72, 7.68, 27.26], [-5.0, 4.99, 26.59], [-1.89, 5.46, 39.52], [-6.63, -0.56, 38.49], [-7.57, -3.29, 37.45], [-1.89, 5.45, 36.04], [-6.62, -0.56, 34.87], [-7.57, -3.29, 33.65], [-1.89, 5.45, 32.49], [-6.72, -0.58, 31.24], [-7.55, -3.3, 29.97], [-1.89, 5.46, 28.64], [-6.63, -0.63, 27.25], [-7.51, -3.57, 26.58], [-5.68, 2.18, 39.52], [-2.84, 2.72, 38.49], [-3.79, -0.02, 37.45], [-5.68, 2.17, 36.04], [-2.84, 2.72, 34.87], [-3.78, -0.01, 33.65], [-5.68, 2.17, 32.49], [-2.81, 2.82, 31.23], [-3.79, -0.01, 30.38], [-5.52, 1.94, 28.8], [-2.91, 2.76, 27.27], [-3.78, -0.0, 26.08], [-0.95, 0.54, 39.52], [-7.57, 4.36, 38.49], [-8.52, 1.62, 37.45], [-0.95, 0.53, 36.04], [-7.57, 4.36, 34.87], [-8.52, 1.63, 33.65], [-0.94, 0.53, 32.49], [-7.57, 4.36, 31.26], [-8.52, 1.65, 29.98], [-1.23, 0.51, 28.81], [-7.57, 4.37, 27.93], [-8.32, 1.84, 26.59]], "relaxed_positions_A": [[-3.78, -2.18, 6.56], [-5.68, -1.09, 7.62], [-5.68, -3.28, 8.19], [-5.68, -1.09, 9.87], [-7.57, 0.0, 10.44], [-3.79, -2.19, 11.5], [-3.79, 0.0, 12.85], [-3.79, -2.19, 13.9], [-5.68, -1.09, 14.45], [-3.79, -2.19, 16.17], [-5.68, -1.09, 16.73], [-5.68, -3.28, 17.77], [-5.7, -1.1, 19.14], [-7.56, 0.0, 20.19], [-3.81, -2.22, 20.71], [-3.79, -0.0, 22.25], [-3.79, -2.15, 22.99], [-5.16, -0.82, 24.24], [-5.68, 1.1, 6.56], [-7.57, 2.19, 7.62], [-7.57, 0.0, 8.19], [-7.57, 2.19, 9.87], [-0.0, 0.0, 10.44], [-5.68, 1.09, 11.5], [-5.68, 3.28, 12.85], [-5.68, 1.09, 13.9], [-7.57, 2.19, 14.45], [-5.68, 1.09, 16.17], [-7.57, 2.19, 16.73], [-7.57, 0.0, 17.77], [-7.59, 2.22, 19.15], [-9.44, 3.28, 20.23], [-5.7, 1.13, 20.71], [-5.67, 3.27, 22.56], [-5.64, 1.08, 22.99], [-7.71, 2.09, 24.24], [-1.89, 1.1, 6.56], [-3.79, 2.19, 7.62], [-3.78, 0.0, 8.19], [-3.79, 2.19, 9.87], [-5.68, 3.28, 10.44], [-1.89, 1.09, 11.5], [-1.89, 3.28, 12.85], [-1.89, 1.09, 13.9], [-3.79, 2.19, 14.45], [-1.89, 1.09, 16.17], [-3.79, 2.19, 16.73], [-3.79, 0.0, 17.77], [-3.78, 2.21, 19.14], [-5.69, 3.3, 20.23], [-1.85, 1.09, 20.71], [-1.93, 3.23, 22.46], [-1.93, 1.07, 22.99], [-3.81, 1.59, 24.24], [-3.78, 4.38, 6.56], [-5.68, 5.46, 7.62], [-5.68, 3.28, 8.19], [-5.68, 5.47, 9.87], [-5.68, -3.28, 10.44], [-3.79, 4.37, 11.5], [-3.79, 6.56, 12.85], [-3.79, 4.37, 13.9], [-5.68, 5.46, 14.45], [-3.79, 4.37, 16.17], [-5.68, 5.46, 16.73], [-5.68, 3.28, 17.77], [-5.7, 5.44, 19.15], [-5.69, -3.3, 20.23], [-3.79, 4.38, 20.78], [-3.81, 6.61, 22.46], [-3.74, 4.41, 23.04], [-5.53, 5.4, 24.24], [-7.57, 4.38, 6.56], [-7.57, -4.37, 7.62], [-9.46, 3.28, 8.19], [-7.57, -4.37, 9.87], [-1.89, 3.28, 10.44], [-7.57, 4.37, 11.5], [-5.68, -3.28, 12.85], [-7.57, 4.37, 13.9], [-7.57, -4.37, 14.45], [-7.57, 4.37, 16.17], [-7.57, -4.37, 16.73], [-9.47, 3.28, 17.77], [-7.54, -4.37, 19.15], [-1.9, 3.27, 20.19], [-7.57, 4.37, 20.86], [-5.68, -3.27, 22.56], [-7.57, 4.37, 23.17], [-7.58, -4.2, 24.25], [-7.57, -2.18, 6.56], [-1.89, 5.46, 7.62], [-1.89, 3.28, 8.19], [-1.89, 5.47, 9.87], [-3.79, 6.56, 10.44], [-7.57, -2.19, 11.5], [-7.57, 0.0, 12.85], [-7.57, -2.19, 13.9], [-1.89, 5.46, 14.45], [-7.57, -2.19, 16.17], [-1.89, 5.46, 16.73], [-1.89, 3.28, 17.77], [-1.89, 5.46, 19.14], [-3.79, 6.56, 20.19], [-7.58, -2.19, 20.78], [-7.51, -0.0, 22.46], [-7.63, -2.17, 23.04], [-1.89, 5.46, 23.86], [-1.89, 7.65, 6.56], [-1.89, -1.09, 7.62], [-3.78, 6.56, 8.19], [-1.89, -1.09, 9.87], [-3.79, 0.0, 10.44], [-1.89, 7.65, 11.5], [-1.89, 9.84, 12.85], [-1.89, 7.65, 13.9], [-1.89, -1.09, 14.45], [-1.89, 7.65, 16.17], [-1.89, -1.09, 16.73], [-3.79, 6.56, 17.77], [-1.88, -1.11, 19.14], [-3.79, -0.0, 20.12], [-1.88, 7.65, 20.78], [-0.01, -0.0, 22.56], [-1.88, 7.59, 23.05], [-2.38, -0.79, 24.23], [-4.74, -2.75, 39.01], [-3.79, 7.63, 37.97], [-4.74, 4.89, 36.94], [-4.74, -2.76, 35.52], [-3.79, 7.63, 34.36], [-4.73, 4.9, 33.13], [-4.73, -2.76, 31.97], [-3.74, 7.6, 30.78], [-4.71, 4.91, 29.67], [-4.63, -2.53, 28.42], [-3.64, 7.71, 26.89], [-4.97, 5.06, 26.4], [-1.9, 5.45, 39.01], [-6.63, -0.57, 37.97], [-7.58, -3.3, 36.94], [-1.9, 5.44, 35.52], [-6.63, -0.57, 34.36], [-7.57, -3.3, 33.13], [-1.9, 5.44, 31.97], [-6.68, -0.56, 30.78], [-7.58, -3.27, 29.67], [-1.89, 5.47, 28.3], [-6.64, -0.7, 26.91], [-7.57, -3.56, 26.41], [-5.68, 2.17, 39.01], [-2.85, 2.71, 37.97], [-3.79, -0.02, 36.94], [-5.68, 2.16, 35.52], [-2.84, 2.71, 34.36], [-3.79, -0.02, 33.13], [-5.68, 2.16, 31.97], [-2.82, 2.78, 30.78], [-3.78, -0.0, 29.81], [-5.55, 2.0, 28.43], [-2.96, 2.83, 26.91], [-3.79, -0.0, 25.98], [-0.95, 0.53, 39.01], [-7.58, 4.35, 37.97], [-8.52, 1.61, 36.94], [-0.95, 0.52, 35.52], [-7.57, 4.35, 34.36], [-8.52, 1.62, 33.13], [-0.95, 0.52, 31.97], [-7.57, 4.36, 30.76], [-8.52, 1.61, 29.67], [-1.17, 0.52, 28.42], [-7.57, 4.37, 27.45], [-8.27, 1.78, 26.41]], "largest_force_eV_per_A": 0.043}, "run_times": ["structure search with the learned potential PET-MAD and D3 (174 atoms): 396 s on 16 vCPUs (AMD EPYC).", "r²SCAN+rVV10 potentials and edges of a bulk crystal in our DFT code (6 atoms): 11 s on 16 vCPUs (AMD EPYC).", "HSE06 band edges of a bulk crystal in our DFT code (6 atoms): 9 s on 16 vCPUs (AMD EPYC).", "r²SCAN+rVV10 relaxation of a slab in our DFT code, 4 runs (48 to 174 atoms): 89 to 651 s each on 16 vCPUs (Intel Xeon).", "r²SCAN+rVV10 single point of a slab in our DFT code, 2 runs (174 atoms): 322 to 351 s each on 60 vCPUs (Intel Xeon).", "r²SCAN+rVV10 single point of a slab in our DFT code, 3 runs (48 to 126 atoms): 52 to 189 s each on 16 vCPUs (Intel Xeon).", "r²SCAN+rVV10 relaxation of a slab in our DFT code (174 atoms): 2,926 s on 16 vCPUs (Intel Xeon)."]}